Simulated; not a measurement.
{"formula": "Rb2PoI6", "space_group": "I4/m", "property": "band gap", "method": {"name": "HSE06, without phonons or spin–orbit coupling, but for the values that name the coupling", "program": "dft", "known_error": "We have no test against measurement on compounds of Po or At, and in our tests on 56 of Tl, Pb or Bi, HSE06 without spin–orbit coupling missed the measured gap by 0.5 eV on average, and was usually too wide."}, "notes": ["The change that spin–orbit coupling makes to the gap is from HSE06 made self-consistent with it.", "In our tests on 16 gaps under 4 eV, HSE06 with the coupling was 0.2 eV narrower than measured on average, and it can be 1 eV narrower in an ionic crystal.", "Coordinates of k are in the reciprocal axes of the conventional cell.", "The remaining notes are on the crystal's structure and ground state.", "Nearly all the compounds of Po from which the hull is built are copies of like elements' compounds, so a missing competing phase is likelier than usual."], "values": {"band_gap_eV": 2.44, "gap_type": "indirect", "valence_top_at": "zone-boundary point k = (0.5, 0.5, 0.5)", "conduction_bottom_at": "zone-boundary point k = (0.5, 0, 0.5)", "least_direct_gap_eV": 2.62, "least_direct_gap_at": "zone-boundary point k = (0.5, 0, 0.5)", "band_gap_with_spin_orbit_eV": 1.54, "least_direct_gap_with_spin_orbit_eV": 1.66}, "structure": {"cell": {"a": 8.006, "c": 12.275}, "sites": [["Rb", "4d", 0, 0.5, 0.25], ["Po", "2a", 0, 0, 0], ["I", "4e", 0, 0, 0.2453], ["I", "8h", 0.2027, 0.3154, 0]], "relaxed_in": "r²SCAN+rVV10", "starting_structure": "a guess, made by putting other elements into another crystal's structure, with its cell estimated from like compounds, by learned potentials and a fit to DFT's volumes"}, "ground_state": {"method": "r²SCAN+rVV10", "program": "dft", "energy_above_hull_meV_per_atom": 0, "band_gap_eV": 2.06, "band_gap_with_spin_orbit_eV": 1.23, "magnetic_order": "none"}, "run_times": {"this_property": ["HSE06 single point with band energies, 2 runs (9 atoms): 7 s (2×2×2 k-mesh, bands at 1 k-point) and 17 s (3×3×3 k-mesh, bands at 5 k-points) on 16 vCPUs (AMD EPYC).", "HSE06+SOC single point with band energies (9 atoms, 2×2×2 k-mesh, bands at 1 k-point): 1.7 min on 16 vCPUs (AMD EPYC).", "Together these used 34 vCPU-minutes."]}}